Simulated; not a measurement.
{"series": "Adsorption of HF on the hydroxylated (100) faces of Si and Ge", "what_changes": "the share of Ge", "about": "These values are gathered from the members' own records, and the series may have further members that aren't given here. A pair of members is compared in the methods that have both. The methods disagree on it if two put it in opposite orders, each by more than any stated margin, and it's otherwise too close to tell if one is within that margin. Signs are counted likewise. A percentage is null where the mean size is within the margin. Agreement between methods doesn't show that they're right.", "quantities": [{"quantity": "adsorption energy, in eV", "methods_and_checks": ["Plane-wave PAW DFT, with one adsorbate in a periodic slab's cell. A learned potential proposed the poses, r²SCAN+rVV10 relaxed the best, and the other functionals took its lowest structure, which they relaxed again on metals and left as it was elsewhere, so another form may be lower in them. Each value is for the lowest structure found in which the adsorbate stays whole, counted from the clean slab and the free adsorbate, and is negative for binding. A member that reacted in every start, or in effect in its lowest structure, is missing. Reactions weren't searched for and no barrier was calculated, so a member with no remark on a lower product may be only metastable too. Members can also differ in their cell, as each one's coverage shows, and unlike surfaces in their slab's thickness and in how fully they're ended."], "members": [{"member": "Si(100)-(2×1), with one OH and one H on each dimer, and every OH on the same side of the row", "note": "0.8 per nm²; hydrogen-bonded; counted from a metastable form of the clean slab; its class is unchecked against measurements", "r²SCAN+rVV10": -0.73, "rev-vdW-DF2": -0.7, "RPBE-D3": -0.61, "HSE06-D3": -0.69, "ωB97M-V": -0.66}, {"member": "Si₀.₅Ge₀.₅(100), with OH on each dimer's Si and H on its Ge, on alternate sides of the row", "note": "0.8 per nm²; hydrogen-bonded; its class is unchecked against measurements", "r²SCAN+rVV10": -0.72, "rev-vdW-DF2": -0.67, "RPBE-D3": -0.56, "HSE06-D3": -0.66, "ωB97M-V": -0.67}, {"member": "Ge(100)-(2×1), with one OH and one H on each dimer, and every OH on the same side of the row", "note": "0.8 per nm²; hydrogen-bonded; its class is unchecked against measurements", "r²SCAN+rVV10": -0.81, "rev-vdW-DF2": -0.76, "RPBE-D3": -0.66, "HSE06-D3": -0.75, "ωB97M-V": -0.74}], "agreement": {"margin": 0.05, "all methods": {"on_each_member's_sign": {"agree": 3, "disagree": 0}, "on_each_pair's_order": {"agree": 1, "disagree": 0, "too_close_to_tell": 2}}, "rev-vdW-DF2 against r²SCAN+rVV10": {"on_each_member's_sign": {"agree": 3, "disagree": 0}, "on_each_pair's_order": {"agree": 2, "disagree": 0, "too_close_to_tell": 1}, "mean_difference": 0.0433, "mean_absolute_difference_as_percent_of_the_mean_size": 5.8, "mean_absolute_difference_in_changes_between_members_as_percent_of_their_mean_size": 22.2}, "RPBE-D3 against r²SCAN+rVV10": {"on_each_member's_sign": {"agree": 3, "disagree": 0}, "on_each_pair's_order": {"agree": 1, "disagree": 0, "too_close_to_tell": 2}, "mean_difference": 0.143, "mean_absolute_difference_as_percent_of_the_mean_size": 19.0, "mean_absolute_difference_in_changes_between_members_as_percent_of_their_mean_size": 44.4}, "HSE06-D3 against r²SCAN+rVV10": {"on_each_member's_sign": {"agree": 3, "disagree": 0}, "on_each_pair's_order": {"agree": 2, "disagree": 0, "too_close_to_tell": 1}, "mean_difference": 0.0533, "mean_absolute_difference_as_percent_of_the_mean_size": 7.1, "mean_absolute_difference_in_changes_between_members_as_percent_of_their_mean_size": 22.2}, "ωB97M-V against r²SCAN+rVV10": {"on_each_member's_sign": {"agree": 3, "disagree": 0}, "on_each_pair's_order": {"agree": 2, "disagree": 0, "too_close_to_tell": 1}, "mean_difference": 0.0633, "mean_absolute_difference_as_percent_of_the_mean_size": 8.4, "mean_absolute_difference_in_changes_between_members_as_percent_of_their_mean_size": 22.2}}}]}